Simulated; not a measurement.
{"property": "nucleation of a metal on a surface: a small cluster, flat against heaped", "metal": "In", "atoms": 4, "substrate": "bare GaAs(110)", "series": ["In clusters on bare GaAs(110), by the number of atoms", "Clusters of 4 atoms on bare GaAs(110), by the metal", "Clusters of 4 In atoms, by the substrate"], "slab": "The slab was cut from the bulk crystal, with 5 atomic layers and a bare, relaxed back. The lowest 2 are held. Its cell has 60 atoms.", "method": "Plane-wave PAW DFT, with a dipole correction, a 2×2 k-mesh shifted off Γ and 0.03 eV of Gaussian smearing, from which the energies are extrapolated to none. r²SCAN+rVV10 (cutoff 450 eV) chose the structures. PBEsol (420 eV) and rev-vdW-DF2 (420 eV) relaxed those again wherever they give a value, with no wider search. All are on r²SCAN+rVV10's lattice. HSE06+D3(BJ) (420 eV) gives single points on r²SCAN+rVV10's structures. In the DFT code each final energy had a search for lower electronic states with collinear spins, which doesn't try every magnetic order. There is no spin–orbit, zero-point or thermal term, and no vibrations were calculated. The free atom is in each method's lowest state, which needn't be the real atom's.", "search": "The learned potentials PET-MAD-S v1.6.0 and PET-OMat-S v1.0.0 (with D3) and a third one relaxed 470 random, grown and altered starts, and any that split or came within 4.3 Å of its periodic image was dropped. r²SCAN+rVV10 at 450 eV on a 1×1 k-mesh shifted off Γ began to relax 19 of their low structures, and went on with 8, of which 4 had the full settings. A potential also chose some of the relaxations' steps, but every structure here ends on DFT's own forces (at most 0.06 eV/Å, or 0.08 in the other relaxed methods).", "definitions": "A cluster is heaped if an atom sits on top of others, or stands over 1.2 Å above one and clearly further from the slab, so an upright one counts. Any other is called flat, and can be tilted, puckered or even three-dimensional. Either may be a saddle. One under which a bond of the slab has parted counts apart, as reacted. Reactions, alloying and defects weren't searched for. But for their difference, the energies are of the lower of flat and heaped, and a positive binding is a gain.", "known_errors": "This method missed our own marks against measurements. In r²SCAN+rVV10, dimers' binding on metals had a median error of 47% (0.09 eV; always guessing the measured median gives 34%), too strong in 6 of 14, with the right sign in 10 of 11 changes over 0.1 eV. Lone atoms' binding, nearly all on metals, had a median error of 26% (0.53 eV; always guessing the measured median gives 15%), too strong in 21 of 26, with the right sign in 48 of 62 changes over 0.1 eV. Whether the flat cluster of six is the lower gave the observed wetting in 50 of 59 pairs, and wrongly said 'wets' in 9 and 'does not wet' in 0, while guessing that metals alone are wetted gets 50. No nitride, silica or passivated face was among these. A search of twice the effort from another seed, on 25 random pairs of this sort, ended over 0.1 eV lower for 8 of 129 structures and as much higher for 1 (by at most 1.2 eV, or 11% of that one's binding against free atoms). It found 6 forms that the first hadn't, and missed 3. With a denser mesh (and a metal one layer thicker) or a wider sheet, the binding per atom of 12 clusters of four against free atoms moved by at most 0.09 eV (2%). Heaped less flat moved by at most 0.11 eV (10% of its mean size), but for one case whose new search missed the lowest heap, by 2.0 eV.", "doubts": ["Some of these results are doubtful; see the notes after them."], "note": "Its flat form's atoms differ in height by 1.3 Å, so that form isn't a level layer.", "energies_eV": {"heaped less flat, for the whole cluster (positive if flat is lower)": {"r²SCAN+rVV10": 0.98, "PBEsol": 0.96, "rev-vdW-DF2": 0.9, "HSE06+D3(BJ)": 1.03}, "binding per atom, against lone adatoms": {"r²SCAN+rVV10": 0.28, "PBEsol": 0.32, "rev-vdW-DF2": 0.27, "HSE06+D3(BJ)": 0.27}, "binding of the last atom, against a lone adatom": {"r²SCAN+rVV10": 0.44, "PBEsol": 0.49, "rev-vdW-DF2": 0.5}, "binding per atom, against free atoms": {"r²SCAN+rVV10": 2.35, "PBEsol": 2.4, "rev-vdW-DF2": 2.18, "HSE06+D3(BJ)": 2.4}, "binding against two clusters, of 2 and 2 atoms": {"r²SCAN+rVV10": 0.62, "PBEsol": 0.54, "rev-vdW-DF2": 0.47, "HSE06+D3(BJ)": 0.63}}, "agreement_on_the_sign": {"heaped less flat, for the whole cluster (positive if flat is lower)": "all 4 methods agree", "binding per atom, against lone adatoms": "all 4 methods agree"}, "structures_in_r²SCAN+rVV10": {"surface_cell_ang": [[11.98, 0.0], [0.0, 11.3]], "flat": {"shape": "planar", "raised_atoms": 0, "distances_between_neighbours_ang": [2.99, 3.07, 3.1], "each_atom's_nearest_in_the_slab_ang": ["As 2.91, Ga 2.97", "Ga 2.79, As 2.88, As 3.13", "As 2.98, Ga 3.42", "As 2.85, Ga 2.86, Ga 2.98"], "heights_over_the_clean_slab's_highest_atom_but_H_ang": [2.41, 1.42, 2.08, 1.07], "largest_move_of_a_slab_atom_but_H_ang": 0.76, "bader_charge_e": 1.16, "atoms'_Hirshfeld_moments_muB": [0.0, 0.0, 0.0, 0.0], "moment_of_the_cell_muB": 0.0, "highest_filled_and_lowest_empty_level_on_the_mesh_from_the_vacuum_eV": [-4.5, -3.68], "binding_within_the_cluster_lifted_off_and_frozen_eV": 4.13, "binding_of_that_frozen_cluster_to_the_slab_eV": 5.27, "distance_to_its_periodic_image_ang": 5.8, "atoms_from_its_middle_ang": ["In 1.17 0.67 0.66", "In 0.06 3.26 -0.33", "In 0.79 -2.37 0.34", "In -2.03 -1.56 -0.67"], "nearest_slab_atoms_ang": ["Ga 0.16 5.58 -1.88", "As -1.82 -4.14 -1.87", "Ga -3.75 0.28 -2.02", "As -1.71 1.68 -1.95", "As 2.11 1.54 -1.95", "Ga 0.11 0.00 -2.03", "As 2.05 -4.07 -1.76"]}, "heaped": {"shape": "three-dimensional", "raised_atoms": 1, "distances_between_neighbours_ang": [3.0, 3.06, 3.12, 3.16, 3.37, 3.46], "each_atom's_nearest_in_the_slab_ang": ["As 2.76", "As 4.90", "Ga 2.64", "Ga 2.74, As 2.92"], "heights_over_the_clean_slab's_highest_atom_but_H_ang": [2.16, 4.4, 2.21, 1.34], "largest_move_of_a_slab_atom_but_H_ang": 0.63, "bader_charge_e": 0.84, "atoms'_Hirshfeld_moments_muB": [0.0, 0.0, 0.0, 0.0], "moment_of_the_cell_muB": 0.0, "highest_filled_and_lowest_empty_level_on_the_mesh_from_the_vacuum_eV": [-4.55, -3.48], "binding_within_the_cluster_lifted_off_and_frozen_eV": 4.65, "binding_of_that_frozen_cluster_to_the_slab_eV": 3.78, "distance_to_its_periodic_image_ang": 8.2, "atoms_from_its_middle_ang": ["In -1.74 0.44 -0.36", "In 0.26 0.21 1.87", "In 0.28 -1.94 -0.32", "In 1.20 1.28 -1.19"], "nearest_slab_atoms_ang": ["Ga 1.16 -2.17 -2.79", "Ga 1.14 3.53 -2.75", "As -0.96 -0.58 -2.80", "As 2.98 -0.51 -2.65"]}}, "states_in_HSE06+D3(BJ)": {"flat": {"moment_of_the_cell_muB": 0.0, "highest_filled_and_lowest_empty_level_on_the_mesh_from_the_vacuum_eV": [-4.5, -3.47]}, "heaped": {"moment_of_the_cell_muB": 0.0, "highest_filled_and_lowest_empty_level_on_the_mesh_from_the_vacuum_eV": [-4.59, -3.26]}, "clean slab": {"band_edges_from_the_vacuum_on_a_2x2_mesh_through_Gamma_eV": [-5.33, -4.0]}, "D3's_part_of_heaped_less_flat_which_can_jump_with_coordination_eV": 0.28}, "lone_adatom": {"binding_against_the_free_atom_eV": {"r²SCAN+rVV10": 2.07, "PBEsol": 2.08, "rev-vdW-DF2": 1.91, "HSE06+D3(BJ)": 2.13}, "in_r²SCAN+rVV10": {"each_atom's_nearest_in_the_slab_ang": ["Ga 2.87, As 3.09, As 3.11"], "heights_over_the_clean_slab's_highest_atom_but_H_ang": [1.41], "largest_move_of_a_slab_atom_but_H_ang": 0.46, "bader_charge_e": 0.41, "atoms'_Hirshfeld_moments_muB": [0.4], "moment_of_the_cell_muB": 1.0, "highest_filled_and_lowest_empty_level_on_the_mesh_from_the_vacuum_eV": [-4.45, -3.71]}}, "free_atom's_unpaired_electrons": {"r²SCAN+rVV10": 1.0, "PBEsol": 1.0, "rev-vdW-DF2": 1.0, "HSE06+D3(BJ)": 1.0}, "clean_slab_in_r²SCAN+rVV10": {"band_edges_from_the_vacuum_on_a_2x2_mesh_through_Gamma_eV": [-5.17, -4.16]}, "other_runs": "Those of the lone adatom, the clean slab and the other references are in this pair's record of two atoms, and each smaller cluster's in its own.", "notes_on_the_results": {"doubts": ["The program questioned the state or energy of the lone adatom in HSE06+D3(BJ) (dispersion_reference_change)."]}, "run_times": ["relaxations with a learned potential, and not DFT, 5 runs (64 atoms): 1 to 12 s each on one shared H100.", "search for a cluster's structures on the learned potential PET-MAD-S v1.6.0 (64 atoms): 343 s on 8 vCPUs (AMD EPYC).", "search for a cluster's structures on the learned potential PET-OMat-S v1.0.0 (64 atoms): 327 s on 8 vCPUs (AMD EPYC).", "r²SCAN+rVV10 points of a first look at a cluster, in the DFT code, 10 runs (64 atoms): 78 to 417 s each on 8 vCPUs (AMD EPYC, Intel Xeon).", "r²SCAN+rVV10 points of a first look at a cluster (first steps chosen on PET-MAD-S v1.6.0, corrected to them), in the DFT code, 4 runs (64 atoms): 128 to 451 s each on 8 vCPUs (AMD EPYC, Intel Xeon).", "r²SCAN+rVV10 points of a first look at a cluster (first steps chosen on PET-OMat-S v1.0.0, corrected to them), in the DFT code, 5 runs (64 atoms): 128 to 371 s each on 8 vCPUs (AMD EPYC, Intel Xeon).", "r²SCAN+rVV10 points that relax a cluster (first steps chosen on PET-MAD-S v1.6.0, corrected to them), in the DFT code (64 atoms): 55 s on 8 vCPUs (AMD EPYC).", "r²SCAN+rVV10 points that relax a cluster (first steps chosen on PET-OMat-S v1.0.0, corrected to them), in the DFT code (64 atoms): 118 s on 8 vCPUs (AMD EPYC).", "r²SCAN+rVV10 points that relax a cluster, with the search for lower states, in the DFT code, 3 runs (64 atoms): 142 to 368 s each on 16 vCPUs (AMD EPYC, Intel Xeon).", "r²SCAN+rVV10 points that relax a cluster, with the search for lower states (first steps chosen on PET-OMat-S v1.0.0, corrected to them), in the DFT code (64 atoms): 1,654 s on 16 vCPUs (Intel Xeon).", "PBEsol points that relax a cluster, with the search for lower states, in the DFT code, 2 runs (64 atoms): 99 to 279 s each on 16 vCPUs (AMD EPYC, Intel Xeon).", "rev-vdW-DF2 points that relax a cluster, with the search for lower states, in the DFT code, 2 runs (64 atoms): 157 to 248 s each on 16 vCPUs (AMD EPYC).", "HSE06+D3(BJ) single point of a cluster on its slab, with the search for lower states, in the DFT code, 2 runs (64 atoms): 779 to 1,413 s each on 32 vCPUs (AMD EPYC, AMD EPYC 9755).", "r²SCAN+rVV10 single points of a cluster lifted off its slab, with the search for lower states, in the DFT code, 2 runs (4 atoms): 240 to 276 s each on 8 vCPUs (AMD EPYC 9755)."]}